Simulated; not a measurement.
{"material": "P4₂/mnm IrO₂(100) on R-3m RbDyO₂(0001)", "family": "metals on semiconductors and insulators", "design": {"substrate": "RbDyO2", "film": "IrO2", "fit": 1}, "method": "One abrupt interface between two stoichiometric slabs in vacuum, at 0 K, with the film strained to the substrate. Indices are on the axes of each space group's standard setting. Each crystal was relaxed beforehand in r²SCAN+rVV10 in VASP. The learned potential PET-MAD ranked its faces and endings, and with D3 chose the arrangement, and but for magnetic metals and some other magnets set the film's thinning and inner displacements and each slab's far face, which DFT holds as they are. r²SCAN+rVV10 in our DFT code (PAW, 480 eV, dipole correction) relaxed up to 6 Å on each side of the interface, and the same atoms of each slab alone, for up to three pairs of endings. The values are those of the pair with the highest work of separation less the cost of its two cuts, which is the potential's less what the bare slabs gain in DFT. Band edges are those of the unstrained bulk crystals in HSE06, plus any spin–orbit shift from r²SCAN in VASP, lined up by the atoms' potentials in each slab's middle, and followed to the interface along any field there.", "check_against_measurements": {"summary": "The barriers were compared with published measurements on 249 pairs, whatever face was measured and with a pair's two barriers related by its measured gap, and were 0.45 eV off for electrons and 0.53 for holes (root mean square), with the largest misses on wide gaps. Their differences between two substrates under one metal beat predicting none, though for electrons only narrowly without the gaps of over 5 eV, but those between two metals on one substrate didn't: they were 0.44 eV off against 0.38, though 70% of those measured at 0.2 eV or more had the right sign. The works were compared with those of 62 pairs, mostly from liquid drops on ceramics or glass and then raised by 28% (the median by which the solid metals' calculated surface energies exceed their liquids' measured surface tensions), and were 0.76 J/m² too high on average, most of all on nitrides, SiC and diamond, and their differences were worse than predicting none (1.04 against 0.54 J/m²). The dipole is unchecked. Where two metals' barriers were calculated to differ by 0.65 eV or more, the measured difference was typically a third of that, so a ranking of metals is the calculation's, and may not hold in real contacts. The 25 electron barriers that were calculated at 0.6 eV or less, with 1.5 eV or more for holes, were 0.5 eV too low on average. About a fifth of the library was added after this comparison: most of its magnets, ordered alloys and semimetals, every crystal of over 24 atoms, and those with Pr, Nd or a noble gas. Eleven electron barriers with those metals, seven of them Cr's, were then 0.77 eV off, or 0.43 without Cr on BN, which was 2.2 eV too low. Three more were stopped unfinished.", "properties": {"electron barrier": {"bar": "missed, with an error in a change of substrate of 0.63 eV, against a bar of 0.40 and 1.31 for predicting no change", "least_change_taken_as_resolved": "0.65 eV"}, "hole barrier": {"bar": "missed, with an error in a change of substrate of 0.80 eV, against a bar of 0.40 and 1.71 for predicting no change", "least_change_taken_as_resolved": "0.8 eV"}}, "failed": {"a barrier's change between two metals on one substrate": "an error of 0.44 eV, against a bar of 0.40 and 0.38 for predicting no change", "work of separation": "an error in a change of 1.04 J/m², against a bar of 0.45 and 0.54 for predicting no change"}}, "known_limit": "Against measurements of liquid metals on crystals with a gap, this method's works of separation did worse than predicting no change. They are those of ideal, clean faces, and can be many times the measured ones, above all on diamond, SiC and nitrides. Where our DFT code holds a lanthanide's 4f shell in the core, it uses pslibrary's PAW files with an added f projector. That projector was set by agreement with VASP, so a repeat in VASP isn't wholly independent.", "warnings": ["The 4f electrons of Dy are held in the core, as for a trivalent atom, by pslibrary's PAW files with an added f projector that was set by agreement with VASP.", "Nothing tests how far the two crystals would react in time, or whether this interface could be grown. Other faces, endings or oxygen contents can give very different values."], "caution": "Some of these results are doubtful; see the notes after them.", "substrate": {"formula": "RbDyO2", "space_group": "R-3m", "lattice_lengths_A": [3.466, 3.466, 19.428], "face": "(0001)", "cells_in_the_ending": 2, "outer_planes_before_relaxing": "Rb, O₂ at 2.1 Å", "on_the_relaxed_bare_face": "each element's outermost atom lies at a depth of 0.0 Å for Rb, 1.8 Å for O and 2.9 Å for Dy", "hse06_gap_eV": 5.04, "r2scan_rvv10_gap_without_spin_orbit_coupling_eV": 4.04, "spin_orbit_coupling_included": true, "bare_ionisation_energy_eV": 2.27, "bare_electron_affinity_eV": -2.76}, "film": {"formula": "IrO2", "space_group": "P4_2/mnm", "lattice_lengths_A": [4.47, 4.47, 3.159], "face": "(100)", "cells_in_the_ending": 1, "outer_planes_before_relaxing": "O, Ir at 0.9 Å, O at 1.7 Å, O at 2.2 Å", "on_the_relaxed_bare_face": "each element's outermost atom lies at a depth of 0.0 Å for O and 1.1 Å for Ir", "note": "The lattice lengths are the unstrained crystal's, and the bare levels the strained film's.", "bare_work_function_eV": 6.34}, "fit": "6 cells of IrO₂(100) on 8 of RbDyO₂(0001), with [001] along [1-100], in 83.3 Å² and 204 atoms; the film is strained by +3.4% and −5.0% in the plane and +0.5% along its normal", "values": {"electron_barrier_eV": 4.3, "hole_barrier_eV": 0.73, "work_of_separation_J_per_m2": 0.72, "shortest_distance_across_A": 2.84, "interface_dipole_eV": 4.8}, "standard_errors": {}, "definitions": {"electron_barrier_eV": "The substrate's conduction edge less the Fermi level.", "hole_barrier_eV": "The Fermi level less the substrate's valence edge.", "work_of_separation_J_per_m2": "The energy to part the interface into two relaxed slabs, with the film still strained.", "shortest_distance_across_A": "The shortest distance between an atom of the substrate and one of the film.", "interface_dipole_eV": "How far joining raises the film's levels against the substrate's, from where a common vacuum level puts them."}, "search": ["the learned potential PET-MAD, with D3's dispersion, relaxed 32 placings, and has a work of separation of 0.90 J/m² for this one", "RbDyO₂(0001) is made neutral by a partly filled outer plane, and ends, before relaxing and in 2 cells of its face, in Rb, O₂ at 2.1 Å", "IrO₂ ends, before relaxing and in one cell of its face, in O, Ir at 0.9 Å, O at 1.7 Å, O at 2.2 Å", "the potential has no spin, and was given Y in place of Dy"], "other_endings": [], "bonding": "shortest distance across 2.84 Å (O–Rb, the film's atom first); contacts within 1.17 times their covalent radii and 0.7 Å of both atoms' shortest: O–Rb 9.6 per nm² at 2.84–3.21 Å, Ir–Rb 2.4 per nm² at 3.52–3.58 Å", "structure": {"cell_A": [[-5.2, -3.002, 0.0], [6.933, -12.008, 0.0], [0.0, 0.0, 48.0]], "symbols": "Rb O O Dy Dy O O Rb Rb O O Dy Dy O O Rb Rb O O Dy Dy O O Rb Rb O O Dy Dy O O Rb Rb O O Dy Dy O O Rb Rb O O Dy Dy O O Rb Rb O O Dy Dy O O Rb Rb O O Dy Dy O O Rb Rb O O Dy Dy O O Rb Rb O O Dy Dy O O Rb Rb O O Dy Dy O O Rb Rb O O Dy Dy O O Rb O Ir O O Ir O O Ir O O Ir O O Ir O O Ir O O Ir O O Ir O O Ir O O Ir O O Ir O O Ir O O Ir O O Ir O O Ir O O Ir O O Ir O O Ir O O Ir O O Ir O O Ir O O Ir O O Ir O O Ir O O Ir O O Ir O O Ir O O Ir O O Ir O O Ir O O Ir O O Ir O O Ir O O Ir O O Ir O O Ir O", "substrate_atoms": 96, "positions_from_the_learned_potential_A": [[1.6, -9.08, 6.57], [0.04, -9.98, 8.52], [3.4, -10.04, 8.41], [3.47, -8.0, 9.5], [-0.02, -8.01, 9.65], [1.75, -8.99, 10.77], [3.43, -6.02, 10.72], [3.47, -10.01, 12.82], [-0.0, -10.01, 12.82], [1.73, -11.01, 14.91], [3.47, -8.01, 14.91], [-1.73, -9.01, 16.06], [1.73, -9.01, 16.06], [1.73, -7.0, 17.2], [-0.0, -10.01, 17.2], [3.47, -8.01, 19.29], [1.73, -11.01, 19.29], [1.72, -9.02, 21.25], [0.03, -12.0, 21.31], [-0.01, -10.02, 22.57], [1.74, -7.01, 22.43], [3.42, -8.02, 23.52], [0.05, -7.98, 23.59], [1.83, -8.95, 25.63], [-0.13, -6.08, 6.57], [-1.69, -6.98, 8.52], [1.66, -7.04, 8.41], [1.74, -5.0, 9.5], [-1.75, -5.01, 9.65], [0.02, -5.99, 10.77], [1.69, -3.02, 10.72], [1.73, -7.0, 12.82], [-1.73, -7.0, 12.82], [-0.0, -8.01, 14.91], [1.73, -5.0, 14.91], [-3.47, -6.0, 16.06], [-0.0, -6.0, 16.06], [-0.0, -4.0, 17.2], [-1.73, -7.0, 17.2], [1.73, -5.0, 19.29], [-0.0, -8.01, 19.29], [-0.02, -6.02, 21.24], [-1.7, -9.0, 21.29], [-1.75, -7.01, 22.54], [0.0, -4.0, 22.43], [1.69, -5.03, 23.49], [-1.69, -4.98, 23.58], [0.08, -5.98, 25.54], [-1.86, -3.08, 6.57], [-3.43, -3.98, 8.52], [-0.07, -4.04, 8.41], [0.01, -2.0, 9.5], [3.45, -14.02, 9.65], [-1.71, -2.99, 10.77], [6.89, -12.03, 10.72], [-0.0, -4.0, 12.82], [-3.47, -4.0, 12.82], [-1.73, -5.0, 14.91], [-0.0, -2.0, 14.91], [1.73, -15.01, 16.06], [-1.73, -3.0, 16.06], [-1.73, -1.0, 17.2], [-3.47, -4.0, 17.2], [-0.0, -2.0, 19.29], [-1.73, -5.0, 19.29], [-1.76, -3.01, 21.25], [-3.44, -5.98, 21.28], [-3.48, -4.01, 22.56], [5.2, -13.0, 22.46], [-0.04, -2.03, 23.51], [3.51, -13.98, 23.61], [-1.65, -2.94, 25.61], [3.34, -12.09, 6.57], [1.77, -12.98, 8.52], [5.13, -13.05, 8.41], [5.21, -11.0, 9.5], [1.72, -11.01, 9.65], [3.49, -11.99, 10.77], [5.16, -9.03, 10.72], [5.2, -13.01, 12.82], [1.73, -13.01, 12.82], [-3.47, -2.0, 14.91], [5.2, -11.01, 14.91], [-0.0, -12.01, 16.06], [3.47, -12.01, 16.06], [3.47, -10.01, 17.2], [1.73, -13.01, 17.2], [5.2, -11.01, 19.29], [3.47, -14.01, 19.29], [3.44, -12.02, 21.26], [1.75, -14.99, 21.31], [1.72, -13.02, 22.58], [3.47, -10.01, 22.46], [5.15, -11.03, 23.55], [1.78, -10.98, 23.62], [3.51, -11.96, 25.72], [3.71, -12.27, 41.43], [2.2, -12.66, 40.31], [3.06, -11.14, 39.37], [2.94, -13.93, 39.06], [-2.28, -1.88, 38.06], [1.47, -11.39, 37.12], [3.93, -12.65, 36.73], [2.19, -12.63, 35.8], [3.04, -11.1, 34.91], [2.89, -13.85, 34.45], [-2.29, -1.87, 33.55], [1.46, -11.37, 32.6], [3.9, -12.61, 32.28], [2.19, -12.65, 31.31], [3.13, -11.27, 30.23], [2.95, -13.97, 30.11], [-2.31, -1.84, 29.08], [1.23, -10.92, 27.87], [1.4, -8.26, 41.43], [-0.11, -8.65, 40.31], [0.74, -7.14, 39.37], [0.63, -9.93, 39.06], [2.34, -9.89, 38.06], [-0.84, -7.39, 37.12], [1.62, -8.64, 36.73], [-0.12, -8.63, 35.8], [0.73, -7.1, 34.91], [0.58, -9.85, 34.45], [2.33, -9.88, 33.55], [-0.85, -7.37, 32.59], [1.6, -8.62, 32.27], [-0.11, -8.65, 31.3], [0.83, -7.27, 30.23], [0.64, -9.97, 30.07], [2.34, -9.9, 29.09], [-1.06, -7.0, 27.92], [-0.91, -4.26, 41.43], [-2.42, -4.65, 40.31], [-1.57, -3.13, 39.37], [-1.68, -5.93, 39.06], [0.03, -5.88, 38.06], [-3.15, -3.39, 37.12], [-0.69, -4.64, 36.73], [-2.43, -4.63, 35.8], [-1.58, -3.1, 34.91], [-1.73, -5.85, 34.45], [0.02, -5.87, 33.54], [-3.16, -3.37, 32.6], [-0.72, -4.6, 32.26], [-2.44, -4.63, 31.29], [-1.51, -3.24, 30.22], [-1.69, -5.93, 30.05], [0.03, -5.9, 29.11], [-3.47, -2.79, 27.86], [1.11, -13.77, 41.43], [4.8, -11.15, 40.31], [0.46, -12.64, 39.37], [5.54, -12.43, 39.06], [-4.88, -3.38, 38.06], [4.07, -9.89, 37.12], [1.33, -14.15, 36.73], [4.79, -11.13, 35.8], [0.44, -12.6, 34.91], [5.49, -12.35, 34.45], [-4.89, -3.37, 33.55], [4.06, -9.87, 32.6], [1.3, -14.11, 32.28], [4.8, -11.14, 31.31], [0.53, -12.76, 30.21], [5.56, -12.47, 30.11], [-4.91, -3.35, 29.05], [3.79, -9.45, 27.87], [-1.2, -9.76, 41.43], [2.49, -7.15, 40.31], [-1.85, -8.64, 39.37], [3.23, -8.43, 39.06], [-0.26, -11.39, 38.06], [1.76, -5.89, 37.12], [-0.98, -10.15, 36.73], [2.48, -7.13, 35.8], [-1.87, -8.6, 34.91], [3.18, -8.35, 34.45], [-0.27, -11.38, 33.55], [1.75, -5.87, 32.59], [-1.0, -10.12, 32.27], [2.49, -7.15, 31.3], [-1.78, -8.76, 30.23], [3.25, -8.47, 30.07], [-0.26, -11.4, 29.05], [1.52, -5.5, 27.93], [-3.51, -5.76, 41.43], [0.18, -3.15, 40.31], [-4.17, -4.63, 39.37], [0.92, -4.42, 39.06], [-2.57, -7.39, 38.06], [-0.55, -1.89, 37.12], [-3.29, -6.14, 36.73], [0.17, -3.13, 35.8], [-4.18, -4.6, 34.91], [0.87, -4.35, 34.45], [-2.58, -7.37, 33.54], [-0.56, -1.87, 32.6], [-3.32, -6.11, 32.26], [0.16, -3.12, 31.29], [-4.11, -4.73, 30.2], [0.91, -4.43, 30.05], [-2.57, -7.41, 29.08], [-0.9, -1.31, 27.86]], "relaxed_positions_A": [[1.6, -9.08, 6.57], [0.04, -9.98, 8.52], [3.4, -10.04, 8.41], [3.47, -8.0, 9.5], [-0.02, -8.01, 9.65], [1.75, -8.99, 10.77], [3.43, -6.02, 10.72], [3.47, -10.01, 12.82], [0.0, -10.01, 12.82], [1.73, -11.01, 14.91], [3.47, -8.01, 14.91], [-1.73, -9.01, 16.06], [1.73, -9.01, 16.06], [1.73, -7.0, 17.2], [0.0, -10.01, 17.2], [3.47, -8.01, 19.29], [1.73, -11.01, 19.29], [1.71, -9.03, 21.34], [0.03, -12.0, 21.41], [-0.01, -10.01, 22.62], [1.74, -7.01, 22.46], [3.41, -8.03, 23.56], [0.06, -7.97, 23.63], [1.82, -8.92, 25.67], [-0.13, -6.08, 6.57], [-1.69, -6.98, 8.52], [1.66, -7.04, 8.41], [1.74, -5.0, 9.5], [-1.75, -5.01, 9.65], [0.02, -5.99, 10.77], [1.69, -3.02, 10.72], [1.73, -7.0, 12.82], [-1.73, -7.0, 12.82], [0.0, -8.01, 14.91], [1.73, -5.0, 14.91], [-3.47, -6.0, 16.06], [0.0, -6.0, 16.06], [0.0, -4.0, 17.2], [-1.73, -7.0, 17.2], [1.73, -5.0, 19.29], [0.0, -8.01, 19.29], [-0.03, -6.02, 21.31], [-1.7, -9.0, 21.38], [-1.75, -7.01, 22.59], [-0.0, -4.0, 22.45], [1.68, -5.03, 23.52], [-1.68, -4.98, 23.62], [0.09, -5.97, 25.57], [-1.86, -3.08, 6.57], [-3.43, -3.98, 8.52], [-0.07, -4.04, 8.41], [0.01, -2.0, 9.5], [3.45, -14.02, 9.65], [-1.71, -2.99, 10.77], [6.89, -12.03, 10.72], [0.0, -4.0, 12.82], [-3.47, -4.0, 12.82], [-1.73, -5.0, 14.91], [0.0, -2.0, 14.91], [1.73, -15.01, 16.06], [-1.73, -3.0, 16.06], [-1.73, -1.0, 17.2], [-3.47, -4.0, 17.2], [0.0, -2.0, 19.29], [-1.73, -5.0, 19.29], [-1.77, -3.01, 21.33], [-3.44, -5.98, 21.37], [-3.48, -4.0, 22.61], [5.19, -13.0, 22.5], [-0.05, -2.04, 23.54], [3.52, -13.98, 23.67], [-1.63, -2.97, 25.64], [3.34, -12.09, 6.57], [1.77, -12.98, 8.52], [5.13, -13.05, 8.41], [5.21, -11.0, 9.5], [1.72, -11.01, 9.65], [3.49, -11.99, 10.77], [5.16, -9.03, 10.72], [5.2, -13.01, 12.82], [1.73, -13.01, 12.82], [-3.47, -2.0, 14.91], [5.2, -11.01, 14.91], [0.0, -12.01, 16.06], [3.47, -12.01, 16.06], [3.47, -10.01, 17.2], [1.73, -13.01, 17.2], [5.2, -11.01, 19.29], [3.47, -14.01, 19.29], [3.43, -12.02, 21.36], [1.75, -14.98, 21.41], [1.72, -13.01, 22.65], [3.47, -10.01, 22.5], [5.14, -11.04, 23.59], [1.79, -10.96, 23.68], [3.56, -11.91, 25.8], [3.71, -12.25, 41.4], [2.2, -12.64, 40.29], [3.05, -11.13, 39.34], [2.94, -13.92, 39.03], [-2.29, -1.87, 38.04], [1.47, -11.38, 37.1], [3.93, -12.63, 36.71], [2.19, -12.62, 35.78], [3.04, -11.09, 34.89], [2.89, -13.84, 34.42], [-2.3, -1.86, 33.52], [1.45, -11.34, 32.55], [3.89, -12.57, 32.27], [2.19, -12.63, 31.28], [3.16, -11.3, 30.14], [2.94, -13.93, 30.06], [-2.31, -1.85, 29.07], [1.3, -11.06, 27.92], [1.4, -8.25, 41.4], [-0.11, -8.64, 40.29], [0.74, -7.12, 39.34], [0.63, -9.92, 39.03], [2.34, -9.87, 38.04], [-0.84, -7.38, 37.1], [1.62, -8.63, 36.71], [-0.12, -8.62, 35.78], [0.73, -7.09, 34.89], [0.58, -9.84, 34.42], [2.33, -9.86, 33.52], [-0.86, -7.34, 32.55], [1.59, -8.59, 32.26], [-0.11, -8.64, 31.27], [0.85, -7.31, 30.14], [0.63, -9.93, 30.03], [2.34, -9.88, 29.07], [-0.99, -7.12, 27.98], [-0.91, -4.25, 41.4], [-2.42, -4.64, 40.29], [-1.57, -3.12, 39.34], [-1.69, -5.91, 39.03], [0.03, -5.87, 38.04], [-3.15, -3.38, 37.1], [-0.69, -4.63, 36.71], [-2.43, -4.62, 35.78], [-1.58, -3.08, 34.89], [-1.73, -5.84, 34.42], [0.02, -5.86, 33.52], [-3.17, -3.34, 32.55], [-0.73, -4.58, 32.25], [-2.43, -4.62, 31.27], [-1.48, -3.27, 30.14], [-1.69, -5.91, 30.02], [0.03, -5.88, 29.09], [-3.39, -2.95, 27.88], [1.11, -13.75, 41.4], [4.8, -11.14, 40.29], [0.45, -12.63, 39.34], [5.54, -12.42, 39.03], [-4.89, -3.37, 38.04], [4.07, -9.88, 37.1], [1.33, -14.14, 36.71], [4.79, -11.12, 35.78], [0.44, -12.59, 34.89], [5.49, -12.34, 34.42], [-4.9, -3.36, 33.52], [4.05, -9.84, 32.55], [1.29, -14.07, 32.28], [4.79, -11.13, 31.27], [0.55, -12.78, 30.14], [5.55, -12.44, 30.06], [-4.91, -3.33, 29.04], [3.88, -9.58, 27.92], [-1.2, -9.75, 41.4], [2.49, -7.14, 40.29], [-1.86, -8.62, 39.34], [3.23, -8.41, 39.03], [-0.26, -11.38, 38.04], [1.76, -5.88, 37.1], [-0.98, -10.13, 36.71], [2.48, -7.12, 35.78], [-1.87, -8.59, 34.89], [3.18, -8.34, 34.42], [-0.27, -11.36, 33.52], [1.74, -5.84, 32.54], [-1.02, -10.07, 32.27], [2.49, -7.14, 31.27], [-1.76, -8.78, 30.16], [3.24, -8.43, 30.03], [-0.27, -11.38, 29.03], [1.6, -5.61, 27.97], [-3.51, -5.75, 41.4], [0.18, -3.14, 40.29], [-4.17, -4.62, 39.34], [0.91, -4.41, 39.03], [-2.57, -7.37, 38.04], [-0.55, -1.88, 37.1], [-3.29, -6.13, 36.71], [0.17, -3.11, 35.78], [-4.18, -4.58, 34.89], [0.87, -4.33, 34.42], [-2.58, -7.36, 33.51], [-0.57, -1.84, 32.56], [-3.33, -6.07, 32.26], [0.17, -3.12, 31.26], [-4.09, -4.76, 30.14], [0.91, -4.4, 30.01], [-2.57, -7.38, 29.06], [-0.8, -1.46, 27.9]], "largest_force_eV_per_A": 0.055}, "notes_on_the_results": {"warnings": ["Alone, the slab of RbDyO₂ has states deep in its gap, as a face that isn't fully reconstructed does. Its bare levels, the dipole and the work may therefore be far from a real surface's, and so may the line-up where the crystals hardly bond."]}, "run_times": ["structure search with the learned potential PET-MAD and D3 (204 atoms): 458 s on 16 vCPUs (AMD EPYC).", "r²SCAN+rVV10 potentials and edges of a bulk crystal in our DFT code (4 atoms): 6 s on 16 vCPUs (AMD EPYC).", "HSE06 band edges of a bulk crystal in our DFT code (4 atoms): 16 s on 16 vCPUs (AMD EPYC).", "r²SCAN+rVV10 relaxation of a slab in our DFT code, 2 runs (108 to 204 atoms): 185 to 3,081 s each on 16 vCPUs (AMD EPYC, Intel Xeon).", "r²SCAN+rVV10 single point of a slab in our DFT code, 3 runs (96 to 204 atoms): 59 to 671 s each on 16 vCPUs (AMD EPYC).", "r²SCAN+rVV10 relaxation of a slab in our DFT code (96 atoms): 284 s on 16 vCPUs (AMD EPYC)."]}